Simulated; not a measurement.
{"material": "Pnma SrRuO₃(010) on P4/nmm LaOF(001)", "family": "metals on semiconductors and insulators", "design": {"substrate": "LaOF", "film": "SrRuO3", "fit": 1}, "method": "One abrupt interface between two stoichiometric slabs in vacuum, at 0 K, with the film strained to the substrate. Indices are on the axes of each space group's standard setting. Each crystal was relaxed beforehand in r²SCAN+rVV10 in VASP. The learned potential PET-MAD ranked its faces and endings, and with D3 chose the arrangement, and but for magnetic metals and some other magnets set the film's thinning and inner displacements and each slab's far face, which DFT holds as they are. r²SCAN+rVV10 in our DFT code (PAW, 480 eV, dipole correction) relaxed up to 6 Å on each side of the interface, and the same atoms of each slab alone, for up to three pairs of endings. The values are those of the pair with the highest work of separation less the cost of its two cuts, which is the potential's less what the bare slabs gain in DFT. Band edges are those of the unstrained bulk crystals in HSE06, plus any spin–orbit shift from r²SCAN in VASP, lined up by the atoms' potentials in each slab's middle, and followed to the interface along any field there.", "check_against_measurements": {"summary": "The barriers were compared with published measurements on 249 pairs, whatever face was measured and with a pair's two barriers related by its measured gap, and were 0.45 eV off for electrons and 0.53 for holes (root mean square), with the largest misses on wide gaps. Their differences between two substrates under one metal beat predicting none, though for electrons only narrowly without the gaps of over 5 eV, but those between two metals on one substrate didn't: they were 0.44 eV off against 0.38, though 70% of those measured at 0.2 eV or more had the right sign. The works were compared with those of 62 pairs, mostly from liquid drops on ceramics or glass and then raised by 28% (the median by which the solid metals' calculated surface energies exceed their liquids' measured surface tensions), and were 0.76 J/m² too high on average, most of all on nitrides, SiC and diamond, and their differences were worse than predicting none (1.04 against 0.54 J/m²). The dipole is unchecked. Where two metals' barriers were calculated to differ by 0.65 eV or more, the measured difference was typically a third of that, so a ranking of metals is the calculation's, and may not hold in real contacts. The 25 electron barriers that were calculated at 0.6 eV or less, with 1.5 eV or more for holes, were 0.5 eV too low on average. About a fifth of the library was added after this comparison: most of its magnets, ordered alloys and semimetals, every crystal of over 24 atoms, and those with Pr, Nd or a noble gas. Eleven electron barriers with those metals, seven of them Cr's, were then 0.77 eV off, or 0.43 without Cr on BN, which was 2.2 eV too low. Three more were stopped unfinished.", "properties": {"electron barrier": {"bar": "missed, with an error in a change of substrate of 0.63 eV, against a bar of 0.40 and 1.31 for predicting no change", "least_change_taken_as_resolved": "0.65 eV"}, "hole barrier": {"bar": "missed, with an error in a change of substrate of 0.80 eV, against a bar of 0.40 and 1.71 for predicting no change", "least_change_taken_as_resolved": "0.8 eV"}}, "failed": {"a barrier's change between two metals on one substrate": "an error of 0.44 eV, against a bar of 0.40 and 0.38 for predicting no change", "work of separation": "an error in a change of 1.04 J/m², against a bar of 0.45 and 0.54 for predicting no change"}}, "known_limit": "An outer plane is only partly filled on LaOF(001) (which keeps F of a plane of F₂). Such a face's bare levels may be far from a real surface's, and so may the line-up where the crystals hardly bond. Against measurements of liquid metals on crystals with a gap, this method's works of separation did worse than predicting no change. They are those of ideal, clean faces, and can be many times the measured ones, above all on diamond, SiC and nitrides.", "warnings": ["Nothing tests whether the two crystals would react, or whether this interface could be grown. Other faces, endings or oxygen contents can give very different values."], "caution": "Some of these results are doubtful; see the notes after them.", "substrate": {"formula": "LaOF", "space_group": "P4/nmm", "lattice_lengths_A": [4.059, 4.059, 5.797], "face": "(001)", "cells_in_the_ending": 1, "outer_planes_before_relaxing": "F, La at 1.6 Å, O₂ at 2.9 Å", "hse06_gap_eV": 6.39, "r2scan_rvv10_gap_without_spin_orbit_coupling_eV": 5.02, "spin_orbit_coupling_included": true, "bare_ionisation_energy_eV": 7.66, "bare_electron_affinity_eV": 1.26}, "film": {"formula": "SrRuO3", "space_group": "Pnma", "lattice_lengths_A": [5.531, 7.848, 5.568], "face": "(010)", "cells_in_the_ending": 1, "outer_planes_before_relaxing": "Ru₂O₂, O₂ at 0.5 Å, Sr₂O₂ at 2.2 Å", "note": "The lattice lengths are the unstrained crystal's, and the bare levels the strained film's.", "bare_work_function_eV": 4.97}, "fit": "1 cell of SrRuO₃(010) on 2 of LaOF(001), with [001] along [110], in 32.9 Å² and 78 atoms; the film is strained by +3.8% and +3.1% in the plane and −3.8% along its normal", "values": {"electron_barrier_eV": 4.7, "hole_barrier_eV": 1.69, "work_of_separation_J_per_m2": 2.04, "shortest_distance_across_A": 1.97, "interface_dipole_eV": -0.99}, "standard_errors": {}, "definitions": {"electron_barrier_eV": "The substrate's conduction edge less the Fermi level.", "hole_barrier_eV": "The Fermi level less the substrate's valence edge.", "work_of_separation_J_per_m2": "The energy to part the interface into two relaxed slabs, with the film still strained.", "shortest_distance_across_A": "The shortest distance between an atom of the substrate and one of the film.", "interface_dipole_eV": "How far joining raises the film's levels against the substrate's, from where a common vacuum level puts them."}, "search": ["the learned potential PET-MAD, with D3's dispersion, relaxed 32 placings of 2 pairs of endings, and has a work of separation of 2.23 J/m² for this one", "LaOF ends, before relaxing and in one cell of its face, in F, La at 1.6 Å, O₂ at 2.9 Å", "SrRuO₃ ends, before relaxing and in one cell of its face, in Ru₂O₂, O₂ at 0.5 Å, Sr₂O₂ at 2.2 Å", "in the search, ferromagnetic SrRuO₃ kept its bulk's structure throughout"], "other_endings": ["in the same DFT with SrRuO₃ ending in Sr₂O₂, Ru₂O₂ at 1.8 Å, O₂ at 2.2 Å, which ranks 0.49 J/m² behind: electron barrier 4.44 eV, hole barrier 1.95 eV, dipole −3.31 eV and work of separation 1.48 J/m² (its joined cell's furthest atom, of F, moved 2.56 Å; less sure, for a rearranged joined cell)"], "bonding": "shortest distance across 1.97 Å (Ru–F, the film's atom first); contacts within 1.17 times their covalent radii and 0.7 Å of both atoms' shortest: Ru–F 6.1 per nm² at 1.97 Å, O–La 12.1 per nm² at 2.87–3.19 Å", "structure": {"cell_A": [[4.059, 4.059, 0.0], [-4.059, 4.059, 0.0], [0.0, 0.0, 48.0]], "symbols": "F La O O La F F La O O La F F La O O La F F La O O La F F La O O La F F La O O La F F La O O La F F La O O La F Sr Sr O O O O Ru Ru O O Sr Sr O O O O Ru Ru O O Sr Sr O O O O Ru Ru O O", "substrate_atoms": 48, "positions_from_the_learned_potential_A": [[-4.03, 4.06, 7.39], [-0.0, 2.02, 8.75], [-0.0, 0.0, 10.15], [-2.03, 6.09, 9.9], [-2.03, 4.06, 11.28], [0.0, 0.0, 12.94], [2.03, 2.03, 12.94], [0.0, 2.03, 14.59], [0.0, 0.0, 15.84], [2.03, 2.03, 15.84], [-2.03, 4.06, 17.1], [0.0, 0.0, 18.74], [2.03, 2.03, 18.74], [0.0, 2.03, 20.39], [0.0, 0.0, 21.64], [2.03, 2.03, 21.64], [-2.03, 4.06, 22.9], [0.0, 0.0, 24.54], [2.03, 2.03, 24.54], [-0.0, 2.03, 26.24], [-4.01, 4.06, 27.38], [2.04, 2.06, 27.5], [-2.03, 4.08, 28.73], [0.19, 6.28, 29.21], [0.03, 4.06, 7.39], [-0.0, 6.08, 8.75], [-0.0, 4.06, 10.15], [2.03, 6.09, 9.9], [2.02, 4.06, 11.28], [0.0, 4.06, 12.94], [-2.03, 2.03, 12.94], [-0.0, 6.09, 14.59], [0.0, 4.06, 15.84], [-2.03, 2.03, 15.84], [2.03, 4.06, 17.1], [0.0, 4.06, 18.74], [-2.03, 2.03, 18.74], [-0.0, 6.09, 20.39], [0.0, 4.06, 21.64], [-2.03, 2.03, 21.64], [2.03, 4.06, 22.9], [0.0, 4.06, 24.54], [-2.03, 2.03, 24.54], [0.01, 6.09, 26.24], [-0.02, 4.06, 27.5], [2.03, 6.05, 27.38], [2.02, 4.07, 28.73], [-0.18, 1.85, 29.21], [-2.1, 4.12, 40.61], [1.98, 4.14, 40.61], [0.27, 2.22, 40.61], [-0.18, 5.83, 40.61], [3.85, 4.04, 38.93], [-2.0, 2.25, 38.93], [0.03, 6.07, 38.72], [0.03, 2.01, 38.72], [0.27, 4.04, 38.5], [-2.0, 5.83, 38.5], [-1.9, 3.96, 36.83], [2.14, 3.94, 36.83], [-0.21, 1.8, 36.83], [0.24, 6.31, 36.83], [-2.0, 5.83, 35.16], [0.27, 4.04, 35.16], [0.03, 2.01, 34.94], [0.03, 6.07, 34.94], [-2.0, 2.25, 34.72], [3.85, 4.04, 34.72], [-2.1, 4.12, 33.05], [1.98, 4.14, 33.05], [0.27, 2.22, 33.05], [-0.18, 5.83, 33.05], [3.85, 4.04, 31.38], [-2.0, 2.25, 31.38], [0.03, 6.07, 31.17], [0.03, 2.01, 31.17], [0.27, 4.04, 30.95], [-2.0, 5.83, 30.95]], "relaxed_positions_A": [[-4.03, 4.06, 7.39], [-0.0, 2.02, 8.75], [-0.0, 0.0, 10.15], [-2.03, 6.09, 9.9], [-2.03, 4.06, 11.28], [0.0, 0.0, 12.94], [2.03, 2.03, 12.94], [0.0, 2.03, 14.59], [0.0, 0.0, 15.84], [2.03, 2.03, 15.84], [-2.03, 4.06, 17.1], [0.0, 0.0, 18.74], [2.03, 2.03, 18.74], [0.0, 2.03, 20.39], [0.0, 0.0, 21.64], [2.03, 2.03, 21.64], [-2.03, 4.06, 22.9], [0.0, 0.0, 24.54], [2.03, 2.03, 24.54], [0.0, 2.03, 26.18], [-4.04, 4.06, 27.38], [2.03, 2.04, 27.47], [-2.03, 4.06, 28.67], [0.18, 6.28, 29.29], [0.03, 4.06, 7.39], [-0.0, 6.08, 8.75], [-0.0, 4.06, 10.15], [2.03, 6.09, 9.9], [2.02, 4.06, 11.28], [0.0, 4.06, 12.94], [-2.03, 2.03, 12.94], [0.0, 6.09, 14.59], [0.0, 4.06, 15.84], [-2.03, 2.03, 15.84], [2.03, 4.06, 17.1], [0.0, 4.06, 18.74], [-2.03, 2.03, 18.74], [0.0, 6.09, 20.39], [0.0, 4.06, 21.64], [-2.03, 2.03, 21.64], [2.03, 4.06, 22.9], [0.0, 4.06, 24.54], [-2.03, 2.03, 24.54], [0.01, 6.09, 26.18], [-0.01, 4.06, 27.47], [2.03, 6.07, 27.38], [2.03, 4.06, 28.67], [-0.19, 1.86, 29.29], [-2.12, 4.13, 40.73], [1.97, 4.16, 40.73], [0.25, 2.23, 40.73], [-0.2, 5.84, 40.73], [3.84, 4.05, 39.05], [-2.02, 2.26, 39.05], [0.01, 6.08, 38.84], [0.01, 2.02, 38.84], [0.25, 4.05, 38.62], [-2.01, 5.84, 38.62], [-1.91, 3.97, 36.95], [2.12, 3.95, 36.95], [-0.22, 1.81, 36.95], [0.22, 6.32, 36.95], [-2.01, 5.92, 35.28], [0.18, 4.04, 35.28], [0.03, 2.02, 35.02], [0.02, 6.06, 35.02], [-2.0, 2.17, 34.76], [3.93, 4.04, 34.76], [-2.12, 4.1, 33.05], [2.0, 4.16, 33.05], [0.34, 2.26, 33.11], [-0.22, 5.76, 33.11], [3.91, 4.04, 31.4], [-2.0, 2.18, 31.4], [-0.01, 6.06, 31.24], [0.03, 2.04, 31.24], [0.24, 4.04, 30.91], [-2.01, 5.85, 30.91]], "largest_force_eV_per_A": 0.024}, "notes_on_the_results": {"warnings": ["The joined cell has rearranged, moving an atom of F in LaOF by 2.4 Å, and another search could end elsewhere."]}, "run_times": ["structure search with the learned potential PET-MAD and D3 (78 atoms): 200 s on 16 vCPUs (AMD EPYC).", "r²SCAN+rVV10 potentials and edges of a bulk crystal in our DFT code (6 atoms): 4 s on 16 vCPUs (AMD EPYC).", "HSE06 band edges of a bulk crystal in our DFT code (6 atoms): 8 s on 16 vCPUs (AMD EPYC).", "r²SCAN+rVV10 relaxation of a slab in our DFT code, 5 runs (30 to 78 atoms): 68 to 2,666 s each on 16 vCPUs (AMD EPYC, Intel Xeon).", "r²SCAN+rVV10 single point of a slab in our DFT code, 5 runs (30 to 78 atoms): 35 to 393 s each on 16 vCPUs (AMD EPYC, Intel Xeon)."]}